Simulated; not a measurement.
{"formula": "LaTi2Sn", "space_group": "Cmcm", "property": "a calculation that gave no result", "of": {"calculation": "magnetocrystalline anisotropy", "settings": {"functional": "r2SCAN", "self-consistent": false}}, "method": {"name": "magnetocrystalline anisotropy, for the crystal as relaxed in r²SCAN", "program": "dft"}, "notes": ["The remaining notes are on the crystal's structure and ground state.", "r²SCAN can give a metal moments that are too large, or that the real one lacks, and can choose the wrong order."], "caution": "The crystal's structure or ground state is in some doubt; see the notes after the results.", "structure": {"cell": {"a": 4.349, "b": 20.939, "c": 4.327}, "sites": [["La", "4c", 0, 0.19, 0.25], ["Ti", "4c", 0, 0.5438, 0.25], ["Ti", "4c", 0, 0.9574, 0.25], ["Sn", "4c", 0, 0.3615, 0.25]], "relaxed_in": "r²SCAN", "starting_structure": "a guess, made by putting other elements into a known structure and scaling its cell"}, "ground_state": {"method": "r²SCAN", "program": "dft", "energy_above_hull_meV_per_atom": 59, "magnetic_order": "ferromagnetic", "kind_of_order_is_decided_in_this_method": false}, "notes_on_the_results": {"notes": ["The anisotropy is not settled, since the spins' response to spin–orbit coupling could not be solved.", "The remaining notes are on the crystal's structure and ground state.", "The crystal's relaxation moved far from the starting structure.", "The magnetic order is undecided, since the lowest states are too close to rank with confidence."]}, "run_times": {"this_calculation": ["r²SCAN single point with force-theorem magnetic anisotropy, stopped by an error (8 atoms, 243 k-points, spin-polarised): 34 s on 16 vCPUs (AMD EPYC)."]}}